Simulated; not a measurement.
{"material": "Fm-3m Co₂MnSi(111) on Fddd RuAl₂(001)", "family": "metals on semiconductors and insulators", "design": {"substrate": "RuAl2", "film": "Co2MnSi", "fit": 1}, "method": "One abrupt interface between two stoichiometric slabs in vacuum, at 0 K, with the film strained to the substrate. Indices are on the axes of each space group's standard setting. Each crystal was relaxed beforehand in r²SCAN+rVV10 in VASP. The learned potential PET-MAD ranked its faces and endings, and with D3 chose the arrangement, and but for magnetic metals and some other magnets set the film's thinning and inner displacements and each slab's far face, which DFT holds as they are. r²SCAN+rVV10 in our DFT code (PAW, 480 eV, dipole correction) relaxed up to 6 Å on each side of the interface, and the same atoms of each slab alone, for up to three pairs of endings. The values are those of the pair with the highest work of separation less the cost of its two cuts, which is the potential's less what the bare slabs gain in DFT. Band edges are those of the unstrained bulk crystals in HSE06, plus any spin–orbit shift from r²SCAN in VASP, lined up by the atoms' potentials in each slab's middle, and followed to the interface along any field there.", "check_against_measurements": {"summary": "The barriers were compared with published measurements on 249 pairs, whatever face was measured and with a pair's two barriers related by its measured gap, and were 0.45 eV off for electrons and 0.53 for holes (root mean square), with the largest misses on wide gaps. Their differences between two substrates under one metal beat predicting none, though for electrons only narrowly without the gaps of over 5 eV, but those between two metals on one substrate didn't: they were 0.44 eV off against 0.38, though 70% of those measured at 0.2 eV or more had the right sign. The works were compared with those of 62 pairs, mostly from liquid drops on ceramics or glass and then raised by 28% (the median by which the solid metals' calculated surface energies exceed their liquids' measured surface tensions), and were 0.76 J/m² too high on average, most of all on nitrides, SiC and diamond, and their differences were worse than predicting none (1.04 against 0.54 J/m²). The dipole is unchecked. Where two metals' barriers were calculated to differ by 0.65 eV or more, the measured difference was typically a third of that, so a ranking of metals is the calculation's, and may not hold in real contacts. The 25 electron barriers that were calculated at 0.6 eV or less, with 1.5 eV or more for holes, were 0.5 eV too low on average. About a fifth of the library was added after this comparison: most of its magnets, ordered alloys and semimetals, every crystal of over 24 atoms, and those with Pr, Nd or a noble gas. Eleven electron barriers with those metals, seven of them Cr's, were then 0.77 eV off, or 0.43 without Cr on BN, which was 2.2 eV too low. Three more were stopped unfinished.", "properties": {"electron barrier": {"bar": "missed, with an error in a change of substrate of 0.63 eV, against a bar of 0.40 and 1.31 for predicting no change", "least_change_taken_as_resolved": "0.65 eV"}, "hole barrier": {"bar": "missed, with an error in a change of substrate of 0.80 eV, against a bar of 0.40 and 1.71 for predicting no change", "least_change_taken_as_resolved": "0.8 eV"}}, "failed": {"a barrier's change between two metals on one substrate": "an error of 0.44 eV, against a bar of 0.40 and 0.38 for predicting no change", "work of separation": "an error in a change of 1.04 J/m², against a bar of 0.45 and 0.54 for predicting no change"}}, "known_limit": "Against measurements of liquid metals on crystals with a gap, this method's works of separation did worse than predicting no change. They are those of ideal, clean faces, and can be many times the measured ones, above all on diamond, SiC and nitrides.", "warnings": ["Nothing tests whether the two crystals would react, or whether this interface could be grown. Other faces, endings or oxygen contents can give very different values."], "caution": "Some of these results are doubtful; see the notes after them.", "substrate": {"formula": "RuAl2", "space_group": "Fddd", "lattice_lengths_A": [4.699, 7.963, 8.772], "face": "(001)", "cells_in_the_ending": 1, "outer_planes_before_relaxing": "RuAl₂, RuAl₂ at 2.2 Å", "hse06_gap_eV": 0.59, "r2scan_rvv10_gap_without_spin_orbit_coupling_eV": 0.18, "spin_orbit_coupling_included": true, "bare_ionisation_energy_eV": 4.35, "bare_electron_affinity_eV": 3.76}, "film": {"formula": "Co2MnSi", "space_group": "Fm-3m", "lattice_lengths_A": [5.573, 5.573, 5.573], "face": "(111)", "cells_in_the_ending": 1, "outer_planes_before_relaxing": "Si, Co at 0.8 Å, Mn at 1.6 Å, Co at 2.4 Å", "note": "The lattice lengths are the unstrained crystal's, and the bare levels the strained film's.", "bare_work_function_eV": 5.28}, "fit": "4 cells of Co₂MnSi(111) on 3 of RuAl₂(001), with [1-10] along [010], in 56.1 Å² and 163 atoms; the film is strained by +3.3% and +1.0% in the plane and −2.4% along its normal", "values": {"electron_barrier_eV": 0.61, "hole_barrier_eV": -0.01, "work_of_separation_J_per_m2": 3.13, "shortest_distance_across_A": 2.29, "interface_dipole_eV": 0.92}, "standard_errors": {}, "definitions": {"electron_barrier_eV": "The substrate's conduction edge less the Fermi level.", "hole_barrier_eV": "The Fermi level less the substrate's valence edge.", "work_of_separation_J_per_m2": "The energy to part the interface into two relaxed slabs, with the film still strained.", "shortest_distance_across_A": "The shortest distance between an atom of the substrate and one of the film.", "interface_dipole_eV": "How far joining raises the film's levels against the substrate's, from where a common vacuum level puts them."}, "search": ["the learned potential PET-MAD, with D3's dispersion, relaxed 30 placings of 3 pairs of endings, and has a work of separation of 2.82 J/m² for this one", "RuAl₂ ends, before relaxing and in one cell of its face, in RuAl₂, RuAl₂ at 2.2 Å", "Co₂MnSi ends, before relaxing and in one cell of its face, in Si, Co at 0.8 Å, Mn at 1.6 Å, Co at 2.4 Å", "the potential has no spin, and was given Ni in place of Co", "in the search, ferromagnetic Co₂MnSi kept its bulk's structure throughout"], "other_endings": ["in the same DFT with Co₂MnSi ending in Mn, Co at 0.8 Å, Si at 1.6 Å, Co at 2.4 Å, which ranks 0.26 J/m² behind: electron barrier 0.87 eV, hole barrier −0.27 eV, dipole −0.43 eV and work of separation 3.06 J/m² (its joined cell's furthest atom, of Al, moved 0.49 Å; less sure, for charge in r²SCAN's own bands, a negative barrier and states deep in a bare slab's gap)", "1 more pair of endings gave no result in DFT"], "bonding": "shortest distance across 2.29 Å (Si–Ru, the film's atom first); contacts within 1.17 times their covalent radii and 0.7 Å of both atoms' shortest: Si–Ru 7.1 per nm² at 2.29–2.65 Å, Si–Al 12.5 per nm² at 2.39–2.71 Å, Co–Al 7.1 per nm² at 2.50–2.72 Å, Co–Ru 7.1 per nm² at 2.76–3.10 Å", "structure": {"cell_A": [[6.857, 4.047, 0.0], [-7.011, 4.047, 0.0], [0.0, 0.0, 50.4]], "symbols": "Ru Al Al Ru Al Al Ru Al Al Ru Al Al Ru Al Al Ru Al Al Ru Al Al Ru Al Al Ru Al Al Ru Al Al Ru Al Al Ru Al Al Ru Al Al Ru Al Al Ru Al Al Ru Al Al Ru Al Al Ru Al Al Ru Al Al Ru Al Al Ru Al Al Ru Al Al Ru Al Al Ru Al Al Ru Al Al Ru Al Al Ru Al Al Ru Al Al Ru Al Al Ru Al Al Ru Al Al Ru Al Al Ru Al Al Co Mn Co Si Co Mn Co Si Co Mn Co Si Co Mn Co Si Co Mn Co Si Co Mn Co Si Co Mn Co Si Co Mn Co Si Co Mn Co Si Co Mn Co Si Co Mn Co Si Co Mn Co Si Co Mn Co Si Co Mn Co Si Co Mn Co Si Co Mn Co Si", "substrate_atoms": 99, "positions_from_the_learned_potential_A": [[-1.27, 6.07, 7.52], [1.1, 4.7, 7.33], [0.98, 7.43, 7.32], [-2.39, 4.04, 9.67], [-0.13, 5.37, 9.59], [-4.66, 2.72, 9.59], [-0.08, 4.04, 11.83], [-0.1, 6.76, 11.8], [2.18, 5.38, 11.8], [1.04, 6.07, 13.99], [-3.56, 3.36, 13.99], [-1.22, 4.74, 13.99], [-1.27, 6.07, 16.18], [1.09, 4.74, 16.18], [0.99, 7.4, 16.18], [-2.39, 4.05, 18.37], [-0.13, 5.38, 18.37], [-4.65, 2.72, 18.37], [-0.08, 4.05, 20.57], [-0.1, 6.76, 20.57], [2.18, 5.38, 20.57], [1.04, 6.07, 22.76], [-3.56, 3.36, 22.76], [-1.22, 4.74, 22.76], [-1.27, 6.07, 24.95], [1.07, 4.73, 24.97], [0.98, 7.39, 24.94], [-2.38, 4.07, 27.08], [-0.11, 5.43, 27.22], [-4.63, 2.76, 27.1], [-0.08, 4.03, 29.32], [-0.15, 6.79, 29.57], [2.27, 5.39, 29.23], [1.12, 2.02, 7.52], [-3.53, 4.7, 7.33], [3.36, 3.39, 7.32], [-0.16, 8.09, 9.67], [-4.75, 5.37, 9.59], [4.59, 2.72, 9.59], [-4.7, 4.04, 11.83], [2.29, 2.71, 11.8], [-2.45, 5.38, 11.8], [3.43, 2.02, 13.99], [5.69, 3.36, 13.99], [1.17, 0.69, 13.99], [1.12, 2.02, 16.18], [-3.53, 4.74, 16.18], [3.37, 3.36, 16.18], [0.0, 0.0, 18.37], [2.26, 1.33, 18.37], [4.6, 2.72, 18.37], [-4.7, 4.05, 20.57], [2.29, 2.72, 20.57], [-2.44, 5.38, 20.57], [3.43, 2.02, 22.76], [5.69, 3.36, 22.76], [1.17, 0.69, 22.76], [1.12, 2.02, 24.94], [-3.56, 4.76, 24.96], [3.38, 3.36, 24.96], [-0.15, 8.07, 27.15], [2.23, 1.39, 27.24], [-2.41, 6.7, 27.17], [-4.7, 4.06, 29.31], [2.27, 2.75, 29.64], [-2.42, 5.23, 29.42], [3.35, 6.07, 7.52], [5.72, 4.7, 7.33], [-1.26, 3.39, 7.32], [2.23, 4.04, 9.67], [4.49, 5.37, 9.59], [-0.04, 2.72, 9.59], [4.54, 4.04, 11.83], [-2.33, 2.71, 11.8], [-0.06, 1.33, 11.8], [-1.19, 2.02, 13.99], [1.06, 3.36, 13.99], [3.41, 4.74, 13.99], [3.35, 6.07, 16.18], [-1.14, 0.69, 16.18], [-1.25, 3.36, 16.18], [2.23, 4.05, 18.37], [4.49, 5.38, 18.37], [-0.02, 2.72, 18.37], [4.55, 4.05, 20.57], [-2.33, 2.72, 20.57], [-0.05, 1.33, 20.57], [-1.19, 2.02, 22.76], [1.06, 3.36, 22.76], [3.41, 4.74, 22.76], [3.34, 6.07, 24.92], [-1.09, 0.69, 24.91], [-1.27, 3.36, 24.92], [2.22, 4.02, 27.13], [4.47, 5.28, 26.99], [-0.04, 2.74, 27.11], [4.52, 4.03, 29.23], [-2.37, 2.65, 29.0], [-0.11, 1.36, 29.28], [1.21, 0.84, 43.08], [2.32, 2.86, 42.29], [0.01, 2.86, 41.51], [1.21, 0.84, 40.72], [2.32, 2.86, 39.94], [0.01, 2.86, 39.15], [1.21, 0.84, 38.37], [2.32, 2.86, 37.58], [0.01, 2.86, 36.79], [1.21, 0.84, 36.01], [2.32, 2.86, 35.22], [0.01, 2.86, 34.44], [1.21, 0.84, 33.65], [2.32, 2.86, 32.87], [0.01, 2.86, 32.08], [1.21, 0.84, 31.3], [4.64, 2.86, 43.08], [-1.1, 0.84, 42.29], [3.44, 4.89, 41.51], [4.64, 2.86, 40.72], [-1.1, 0.84, 39.94], [3.44, 4.89, 39.15], [4.64, 2.86, 38.37], [-1.1, 0.84, 37.58], [3.44, 4.89, 36.79], [4.64, 2.86, 36.01], [-1.1, 0.84, 35.22], [3.44, 4.89, 34.44], [4.64, 2.86, 33.65], [-1.1, 0.84, 32.87], [3.44, 4.89, 32.08], [4.64, 2.86, 31.3], [-2.3, 2.86, 43.08], [-1.18, 4.89, 42.29], [-3.49, 4.89, 41.51], [-2.3, 2.86, 40.72], [-1.18, 4.89, 39.94], [-3.49, 4.89, 39.15], [-2.3, 2.86, 38.37], [-1.18, 4.89, 37.58], [-3.49, 4.89, 36.79], [-2.3, 2.86, 36.01], [-1.18, 4.89, 35.22], [-3.49, 4.89, 34.44], [-2.3, 2.86, 33.65], [-1.18, 4.89, 32.87], [-3.49, 4.89, 32.08], [-2.3, 2.86, 31.3], [1.13, 4.89, 43.08], [-4.61, 2.86, 42.29], [-0.06, 6.91, 41.51], [1.13, 4.89, 40.72], [-4.61, 2.86, 39.94], [-0.06, 6.91, 39.15], [1.13, 4.89, 38.37], [-4.61, 2.86, 37.58], [-0.06, 6.91, 36.79], [1.13, 4.89, 36.01], [-4.61, 2.86, 35.22], [-0.06, 6.91, 34.44], [1.13, 4.89, 33.65], [-4.61, 2.86, 32.87], [-0.06, 6.91, 32.08], [1.13, 4.89, 31.3]], "relaxed_positions_A": [[-1.27, 6.07, 7.52], [1.1, 4.7, 7.33], [0.98, 7.43, 7.32], [-2.39, 4.04, 9.67], [-0.13, 5.37, 9.59], [-4.66, 2.72, 9.59], [-0.08, 4.04, 11.83], [-0.1, 6.76, 11.8], [2.18, 5.38, 11.8], [1.04, 6.07, 13.99], [-3.56, 3.36, 13.99], [-1.22, 4.74, 13.99], [-1.27, 6.07, 16.18], [1.09, 4.74, 16.18], [0.99, 7.4, 16.18], [-2.39, 4.05, 18.37], [-0.13, 5.38, 18.37], [-4.65, 2.72, 18.37], [-0.08, 4.05, 20.57], [-0.1, 6.76, 20.57], [2.18, 5.38, 20.57], [1.04, 6.07, 22.76], [-3.56, 3.36, 22.76], [-1.22, 4.74, 22.76], [-1.27, 6.07, 24.96], [1.09, 4.73, 24.95], [0.98, 7.4, 24.94], [-2.4, 4.06, 27.16], [-0.1, 5.39, 27.17], [-4.64, 2.78, 27.11], [-0.11, 4.05, 29.34], [-0.15, 6.75, 29.42], [2.32, 5.38, 29.2], [1.12, 2.02, 7.52], [-3.53, 4.7, 7.33], [3.36, 3.39, 7.32], [-0.16, 8.09, 9.67], [-4.75, 5.37, 9.59], [4.59, 2.72, 9.59], [-4.7, 4.04, 11.83], [2.29, 2.71, 11.8], [-2.45, 5.38, 11.8], [3.43, 2.02, 13.99], [5.69, 3.36, 13.99], [1.17, 0.69, 13.99], [1.12, 2.02, 16.18], [-3.53, 4.74, 16.18], [3.37, 3.36, 16.18], [0.0, 0.0, 18.37], [2.26, 1.33, 18.37], [4.6, 2.72, 18.37], [-4.7, 4.05, 20.57], [2.29, 2.72, 20.57], [-2.44, 5.38, 20.57], [3.43, 2.02, 22.76], [5.69, 3.36, 22.76], [1.17, 0.69, 22.76], [1.12, 2.02, 24.97], [-3.56, 4.75, 24.98], [3.39, 3.36, 24.95], [-0.12, 8.1, 27.18], [2.26, 1.38, 27.26], [-2.4, 6.71, 27.14], [-4.69, 4.05, 29.51], [2.3, 2.84, 29.55], [-2.42, 5.34, 29.44], [3.35, 6.07, 7.52], [5.72, 4.7, 7.33], [-1.26, 3.39, 7.32], [2.23, 4.04, 9.67], [4.49, 5.37, 9.59], [-0.04, 2.72, 9.59], [4.54, 4.04, 11.83], [-2.33, 2.71, 11.8], [-0.06, 1.33, 11.8], [-1.19, 2.02, 13.99], [1.06, 3.36, 13.99], [3.41, 4.74, 13.99], [3.35, 6.07, 16.18], [-1.14, 0.69, 16.18], [-1.25, 3.36, 16.18], [2.23, 4.05, 18.37], [4.49, 5.38, 18.37], [-0.02, 2.72, 18.37], [4.55, 4.05, 20.57], [-2.33, 2.72, 20.57], [-0.05, 1.33, 20.57], [-1.19, 2.02, 22.76], [1.06, 3.36, 22.76], [3.41, 4.74, 22.76], [3.35, 6.07, 24.94], [-1.1, 0.69, 24.93], [-1.25, 3.36, 24.96], [2.23, 4.02, 27.13], [4.47, 5.35, 27.03], [-0.04, 2.7, 27.18], [4.57, 4.07, 29.18], [-2.32, 2.63, 29.19], [-0.05, 1.32, 29.44], [1.51, 1.31, 42.99], [2.63, 3.34, 42.2], [0.32, 3.34, 41.42], [1.51, 1.31, 40.63], [2.63, 3.34, 39.85], [0.32, 3.34, 39.06], [1.51, 1.31, 38.27], [2.63, 3.34, 37.49], [0.32, 3.34, 36.7], [1.5, 1.32, 35.92], [2.62, 3.36, 35.08], [0.3, 3.35, 34.32], [1.48, 1.34, 33.57], [2.65, 3.42, 32.59], [0.36, 3.28, 31.95], [1.54, 1.33, 31.41], [4.94, 3.34, 42.99], [-0.8, 1.31, 42.2], [3.74, 5.36, 41.42], [4.94, 3.34, 40.63], [-0.8, 1.31, 39.85], [3.74, 5.36, 39.06], [4.94, 3.34, 38.27], [-0.8, 1.31, 37.49], [3.74, 5.36, 36.7], [4.93, 3.35, 35.9], [-0.83, 1.32, 35.07], [3.72, 5.38, 34.3], [4.93, 3.35, 33.53], [-0.92, 1.33, 32.58], [3.62, 5.53, 31.48], [4.9, 3.25, 31.3], [-2.0, 3.34, 42.99], [-0.88, 5.36, 42.2], [-3.19, 5.36, 41.42], [-2.0, 3.34, 40.63], [-0.88, 5.36, 39.85], [-3.19, 5.36, 39.06], [-2.0, 3.34, 38.27], [-0.88, 5.36, 37.49], [-3.19, 5.36, 36.7], [-2.0, 3.34, 35.9], [-0.89, 5.38, 35.1], [-3.22, 5.37, 34.33], [-2.02, 3.35, 33.52], [-0.91, 5.42, 32.69], [-3.22, 5.36, 31.9], [-1.81, 3.57, 31.32], [1.43, 5.36, 42.99], [-4.31, 3.34, 42.2], [0.24, 7.38, 41.42], [1.43, 5.36, 40.63], [-4.31, 3.34, 39.85], [0.24, 7.38, 39.06], [1.43, 5.36, 38.27], [-4.31, 3.34, 37.49], [0.24, 7.38, 36.7], [1.43, 5.37, 35.89], [-4.33, 3.35, 35.07], [0.23, 7.41, 34.32], [1.42, 5.38, 33.51], [-4.33, 3.33, 32.61], [0.22, 7.44, 31.79], [1.14, 5.3, 31.28]], "largest_force_eV_per_A": 0.056}, "notes_on_the_results": {"warnings": ["The slab of RuAl₂ carries a field, by which its levels are put 0.27 eV lower at the interface than in its middle. The values are less sure for that.", "Alone, the slab of RuAl₂ has states deep in its gap, as a face that isn't fully reconstructed does. Its bare levels, the dipole and the work may therefore be far from a real surface's.", "A negative barrier's size isn't reliable, since the edges were corrected after the charge had settled, and the k-mesh misses the band's extremum. It means that there is little or no barrier, and that the other is about the gap."]}, "run_times": ["structure search with the learned potential PET-MAD and D3 (163 atoms): 218 s on 16 vCPUs (AMD EPYC).", "r²SCAN+rVV10 potentials and edges of a bulk crystal in our DFT code (6 atoms): 6 s on 16 vCPUs (AMD EPYC).", "HSE06 band edges of a bulk crystal in our DFT code (6 atoms): 12 s on 16 vCPUs (Intel Xeon).", "r²SCAN+rVV10 relaxation of a slab in our DFT code, 7 runs (64 to 163 atoms): 81 to 3,612 s each on 16 vCPUs (AMD EPYC, Intel Xeon).", "r²SCAN+rVV10 single point of a slab in our DFT code, 2 runs (163 atoms): 407 to 784 s each on 60 vCPUs (AMD EPYC).", "r²SCAN+rVV10 single point of a slab in our DFT code, 4 runs (64 to 99 atoms): 81 to 495 s each on 16 vCPUs (AMD EPYC, Intel Xeon).", "r²SCAN+rVV10 relaxation of a slab in our DFT code, with no result: 5,730 s on 16 vCPUs (AMD EPYC)."]}